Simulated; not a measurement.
{"material": "Immm V₃B₄(001) on F-43m AlSb(110)", "family": "metals on semiconductors and insulators", "design": {"substrate": "AlSb", "film": "V3B4", "fit": 1}, "method": "One abrupt interface between two stoichiometric slabs in vacuum, at 0 K, with the film strained to the substrate. Indices are on the axes of each space group's standard setting. Each crystal was relaxed beforehand in r²SCAN+rVV10 in VASP. The learned potential PET-MAD ranked its faces and endings, and with D3 chose the arrangement, and but for magnetic metals and some other magnets set the film's thinning and inner displacements and each slab's far face, which DFT holds as they are. r²SCAN+rVV10 in our DFT code (PAW, 480 eV, dipole correction) relaxed up to 6 Å on each side of the interface, and the same atoms of each slab alone, for up to three pairs of endings. The values are those of the pair with the highest work of separation less the cost of its two cuts, which is the potential's less what the bare slabs gain in DFT. Band edges are those of the unstrained bulk crystals in HSE06, plus any spin–orbit shift from r²SCAN in VASP, lined up by the atoms' potentials in each slab's middle, and followed to the interface along any field there.", "check_against_measurements": {"summary": "The barriers were compared with published measurements on 249 pairs, whatever face was measured and with a pair's two barriers related by its measured gap, and were 0.45 eV off for electrons and 0.53 for holes (root mean square), with the largest misses on wide gaps. Their differences between two substrates under one metal beat predicting none, though for electrons only narrowly without the gaps of over 5 eV, but those between two metals on one substrate didn't: they were 0.44 eV off against 0.38, though 70% of those measured at 0.2 eV or more had the right sign. The works were compared with those of 62 pairs, mostly from liquid drops on ceramics or glass and then raised by 28% (the median by which the solid metals' calculated surface energies exceed their liquids' measured surface tensions), and were 0.76 J/m² too high on average, most of all on nitrides, SiC and diamond, and their differences were worse than predicting none (1.04 against 0.54 J/m²). The dipole is unchecked. Where two metals' barriers were calculated to differ by 0.65 eV or more, the measured difference was typically a third of that, so a ranking of metals is the calculation's, and may not hold in real contacts. The 25 electron barriers that were calculated at 0.6 eV or less, with 1.5 eV or more for holes, were 0.5 eV too low on average. About a fifth of the library was added after this comparison: most of its magnets, ordered alloys and semimetals, every crystal of over 24 atoms, and those with Pr, Nd or a noble gas. Eleven electron barriers with those metals, seven of them Cr's, were then 0.77 eV off, or 0.43 without Cr on BN, which was 2.2 eV too low. Three more were stopped unfinished.", "properties": {"electron barrier": {"bar": "missed, with an error in a change of substrate of 0.63 eV, against a bar of 0.40 and 1.31 for predicting no change", "least_change_taken_as_resolved": "0.65 eV"}, "hole barrier": {"bar": "missed, with an error in a change of substrate of 0.80 eV, against a bar of 0.40 and 1.71 for predicting no change", "least_change_taken_as_resolved": "0.8 eV"}}, "failed": {"a barrier's change between two metals on one substrate": "an error of 0.44 eV, against a bar of 0.40 and 0.38 for predicting no change", "work of separation": "an error in a change of 1.04 J/m², against a bar of 0.45 and 0.54 for predicting no change"}}, "known_limit": "Against measurements of liquid metals on crystals with a gap, this method's works of separation did worse than predicting no change. They are those of ideal, clean faces, and can be many times the measured ones, above all on diamond, SiC and nitrides. Our DFT code often warns that a k-mesh, which is shifted off Γ, lacks the crystal's symmetry. For 107 bulk crystals with that warning, the HSE06 gaps were within 0.1 eV of VASP's. Its effect on the slabs is untested.", "warnings": ["Nothing tests how far the two crystals would react in time, or whether this interface could be grown. Other faces, endings or oxygen contents can give very different values."], "caution": "Some of these results are doubtful; see the notes after them.", "substrate": {"formula": "AlSb", "space_group": "F-43m", "lattice_lengths_A": [6.165, 6.165, 6.165], "face": "(110)", "cells_in_the_ending": 1, "outer_planes_before_relaxing": "AlSb, AlSb at 2.2 Å", "on_the_relaxed_bare_face": "each element's outermost atom lies at a depth of 0.0 Å for Sb and 0.8 Å for Al", "hse06_gap_eV": 1.55, "r2scan_rvv10_gap_without_spin_orbit_coupling_eV": 1.45, "spin_orbit_coupling_included": true, "bare_ionisation_energy_eV": 5.07, "bare_electron_affinity_eV": 3.51}, "film": {"formula": "V3B4", "space_group": "Immm", "lattice_lengths_A": [2.967, 3.022, 13.148], "face": "(001)", "cells_in_the_ending": 1, "outer_planes_before_relaxing": "V, B at 0.7 Å, B at 1.6 Å, V at 2.5 Å", "on_the_relaxed_bare_face": "each element's outermost atom lies at a depth of 0.0 Å for V and 0.5 Å for B", "note": "The lattice lengths are the unstrained crystal's, and the bare levels the strained film's.", "bare_work_function_eV": 4.06}, "fit": "6 cells of V₃B₄(001) on 2 of AlSb(110), with [010] along [001], in 53.8 Å² and 128 atoms; the film is strained by +2.0% and −2.1% in the plane and +0.0% along its normal", "values": {"electron_barrier_eV": 1.06, "hole_barrier_eV": 0.49, "work_of_separation_J_per_m2": 2.8, "shortest_distance_across_A": 2.28, "interface_dipole_eV": -0.52}, "standard_errors": {}, "definitions": {"electron_barrier_eV": "The substrate's conduction edge less the Fermi level.", "hole_barrier_eV": "The Fermi level less the substrate's valence edge.", "work_of_separation_J_per_m2": "The energy to part the interface into two relaxed slabs, with the film still strained.", "shortest_distance_across_A": "The shortest distance between an atom of the substrate and one of the film.", "interface_dipole_eV": "How far joining raises the film's levels against the substrate's, from where a common vacuum level puts them."}, "search": ["the learned potential PET-MAD, with D3's dispersion, relaxed 32 placings, and has a work of separation of 2.96 J/m² for this one", "AlSb ends, before relaxing and in one cell of its face, in AlSb, AlSb at 2.2 Å", "V₃B₄ ends, before relaxing and in one cell of its face, in V, B at 0.7 Å, B at 1.6 Å, V at 2.5 Å"], "other_endings": [], "bonding": "shortest distance across 2.28 Å (B–Al, the film's atom first); contacts within 1.17 times their covalent radii and 0.7 Å of both atoms' shortest: B–Al 3.7 per nm² at 2.28–2.30 Å, B–Sb 1.9 per nm² at 2.57 Å, V–Al 14.9 per nm² at 2.64–2.72 Å, V–Sb 14.9 per nm² at 2.67–3.01 Å", "structure": {"cell_A": [[0.0, 6.165, 0.0], [-8.719, 0.0, 0.0], [0.0, 0.0, 50.4]], "symbols": "Al Sb Al Sb Al Sb Al Sb Al Sb Al Sb Al Sb Al Sb Al Sb Al Sb Al Sb Al Sb Al Sb Al Sb Al Sb Al Sb Al Sb Al Sb Al Sb Al Sb Al Sb Al Sb V B B V B B V V B B V B B V V B B V B B V V B B V B B V V B B V B B V V B B V B B V V B B V B B V V B B V B B V V B B V B B V V B B V B B V V B B V B B V V B B V B B V", "substrate_atoms": 44, "positions_from_the_learned_potential_A": [[-4.37, 0.49, 8.32], [-2.18, 1.73, 7.51], [-2.18, 3.06, 9.84], [-4.36, 4.61, 9.97], [-4.36, 0.02, 12.13], [-2.18, 1.57, 12.09], [-2.18, 3.08, 14.29], [-4.36, 4.62, 14.29], [-4.36, 0.0, 16.47], [-2.18, 1.54, 16.47], [-2.18, 3.08, 18.65], [-4.36, 4.62, 18.65], [-4.36, 0.0, 20.83], [-2.18, 1.54, 20.83], [-2.18, 3.08, 23.01], [-4.36, 4.62, 23.01], [-4.38, 0.04, 25.14], [-2.17, 1.47, 25.12], [-2.3, 3.09, 27.17], [-4.33, 4.77, 27.35], [-3.3, 5.11, 29.9], [-3.05, 1.99, 29.61], [-0.01, 0.49, 8.32], [-6.54, 1.73, 7.51], [-6.54, 3.06, 9.84], [-8.72, 4.61, 9.97], [-0.0, 0.02, 12.13], [-6.54, 1.57, 12.09], [-6.54, 3.08, 14.29], [-8.72, 4.62, 14.29], [0.0, 0.0, 16.47], [-6.54, 1.54, 16.47], [-6.54, 3.08, 18.65], [0.0, 4.62, 18.65], [-8.72, 0.0, 20.83], [-6.54, 1.54, 20.83], [-6.54, 3.08, 23.01], [-8.72, 4.62, 23.01], [-8.71, 6.13, 25.22], [-6.55, 1.55, 25.2], [-6.48, 3.18, 27.3], [-0.05, 4.54, 27.38], [-0.44, 5.15, 29.96], [-6.45, 1.96, 29.69], [-6.22, 2.03, 42.89], [-7.67, 0.48, 42.39], [-6.22, 0.49, 41.41], [-7.68, 2.03, 40.52], [-6.22, 0.49, 39.69], [-7.68, 0.49, 38.75], [-0.41, 2.03, 38.1], [-7.68, 3.57, 36.44], [-0.41, 2.03, 35.81], [-7.68, 2.03, 34.87], [-6.22, 0.49, 34.01], [-7.69, 2.03, 33.15], [-0.41, 2.03, 32.21], [-7.67, 0.5, 31.57], [-6.22, 5.11, 42.89], [-7.67, 3.56, 42.39], [-6.22, 3.57, 41.41], [-7.68, 5.11, 40.52], [-6.22, 3.57, 39.69], [-7.68, 3.57, 38.75], [-0.41, 5.11, 38.1], [-7.68, 0.49, 36.44], [-0.41, 5.11, 35.79], [-7.67, 5.11, 34.86], [-6.22, 3.57, 34.01], [-7.66, 5.11, 33.13], [-0.41, 5.1, 32.23], [-7.66, 3.56, 31.59], [-0.41, 2.03, 42.89], [-1.86, 0.48, 42.39], [-0.41, 0.49, 41.41], [-1.86, 2.03, 40.52], [-0.41, 0.49, 39.69], [-1.86, 0.49, 38.75], [-3.32, 2.03, 38.1], [-1.86, 3.57, 36.44], [-3.31, 2.03, 35.8], [-1.86, 2.03, 34.87], [-0.41, 0.48, 34.01], [-1.85, 2.03, 33.15], [-3.31, 2.03, 32.29], [-1.87, 0.5, 31.56], [-0.41, 5.11, 42.89], [-1.86, 3.56, 42.39], [-0.41, 3.57, 41.41], [-1.86, 5.11, 40.52], [-0.41, 3.57, 39.69], [-1.86, 3.57, 38.75], [-3.32, 5.11, 38.1], [-1.86, 0.49, 36.44], [-3.32, 5.11, 35.79], [-1.87, 5.11, 34.86], [-0.41, 3.57, 34.01], [-1.87, 5.11, 33.12], [-3.33, 5.11, 32.19], [-1.87, 3.56, 31.58], [-3.31, 2.03, 42.89], [-4.77, 0.48, 42.39], [-3.32, 0.49, 41.41], [-4.77, 2.03, 40.52], [-3.32, 0.49, 39.69], [-4.77, 0.49, 38.75], [-6.22, 2.03, 38.1], [-4.77, 3.57, 36.44], [-6.22, 2.03, 35.8], [-4.77, 2.03, 34.87], [-3.32, 0.48, 34.0], [-4.77, 2.03, 33.15], [-6.22, 2.03, 32.3], [-4.77, 0.54, 31.53], [-3.31, 5.11, 42.89], [-4.77, 3.56, 42.39], [-3.32, 3.57, 41.41], [-4.77, 5.11, 40.52], [-3.32, 3.57, 39.69], [-4.77, 3.57, 38.75], [-6.22, 5.11, 38.1], [-4.77, 0.49, 36.44], [-6.22, 5.11, 35.8], [-4.77, 5.11, 34.85], [-3.32, 3.57, 34.0], [-4.78, 5.11, 33.1], [-6.22, 5.11, 32.17], [-4.77, 3.52, 31.54]], "relaxed_positions_A": [[-4.37, 0.49, 8.32], [-2.18, 1.73, 7.51], [-2.18, 3.06, 9.84], [-4.36, 4.61, 9.97], [-4.36, 0.02, 12.13], [-2.18, 1.57, 12.09], [-2.18, 3.08, 14.29], [-4.36, 4.62, 14.29], [-4.36, 0.0, 16.47], [-2.18, 1.54, 16.47], [-2.18, 3.08, 18.65], [-4.36, 4.62, 18.65], [-4.36, 0.0, 20.83], [-2.18, 1.54, 20.83], [-2.18, 3.08, 23.01], [-4.36, 4.62, 23.01], [-4.37, 0.03, 25.15], [-2.17, 1.46, 25.11], [-2.33, 3.07, 27.17], [-4.34, 4.78, 27.39], [-3.33, 5.14, 29.92], [-2.99, 2.01, 29.67], [-0.01, 0.49, 8.32], [-6.54, 1.73, 7.51], [-6.54, 3.06, 9.84], [-8.72, 4.61, 9.97], [-0.0, 0.02, 12.13], [-6.54, 1.57, 12.09], [-6.54, 3.08, 14.29], [-8.72, 4.62, 14.29], [0.0, 0.0, 16.47], [-6.54, 1.54, 16.47], [-6.54, 3.08, 18.65], [0.0, 4.62, 18.65], [-8.72, 0.0, 20.83], [-6.54, 1.54, 20.83], [-6.54, 3.08, 23.01], [-8.72, 4.62, 23.01], [-8.7, 6.12, 25.23], [-6.54, 1.55, 25.2], [-6.48, 3.16, 27.33], [-0.07, 4.52, 27.37], [-0.41, 5.19, 29.95], [-6.46, 1.99, 29.75], [-6.22, 2.04, 42.93], [-7.67, 0.49, 42.43], [-6.22, 0.5, 41.45], [-7.67, 2.04, 40.56], [-6.22, 0.5, 39.73], [-7.67, 0.5, 38.79], [-0.41, 2.04, 38.13], [-7.67, 3.58, 36.48], [-0.41, 2.04, 35.84], [-7.68, 2.04, 34.89], [-6.22, 0.49, 34.03], [-7.68, 2.04, 33.15], [-0.4, 2.04, 32.23], [-7.68, 0.5, 31.6], [-6.22, 5.12, 42.93], [-7.67, 3.58, 42.43], [-6.22, 3.58, 41.45], [-7.67, 5.12, 40.56], [-6.22, 3.58, 39.73], [-7.67, 3.58, 38.79], [-0.41, 5.12, 38.13], [-7.67, 0.5, 36.48], [-0.41, 5.12, 35.83], [-7.67, 5.12, 34.88], [-6.22, 3.59, 34.03], [-7.67, 5.12, 33.15], [-0.41, 5.12, 32.23], [-7.68, 3.58, 31.61], [-0.41, 2.04, 42.93], [-1.86, 0.49, 42.43], [-0.41, 0.5, 41.45], [-1.86, 2.04, 40.56], [-0.41, 0.5, 39.73], [-1.86, 0.5, 38.79], [-3.31, 2.04, 38.13], [-1.86, 3.58, 36.48], [-3.32, 2.04, 35.83], [-1.86, 2.04, 34.9], [-0.41, 0.5, 34.05], [-1.85, 2.04, 33.17], [-3.32, 2.04, 32.29], [-1.85, 0.51, 31.59], [-0.41, 5.12, 42.93], [-1.86, 3.58, 42.43], [-0.41, 3.58, 41.45], [-1.86, 5.12, 40.56], [-0.41, 3.58, 39.73], [-1.86, 3.58, 38.79], [-3.31, 5.12, 38.13], [-1.86, 0.5, 36.48], [-3.32, 5.12, 35.83], [-1.86, 5.12, 34.88], [-0.41, 3.58, 34.04], [-1.86, 5.12, 33.15], [-3.32, 5.13, 32.22], [-1.86, 3.57, 31.6], [-3.31, 2.04, 42.93], [-4.77, 0.49, 42.43], [-3.31, 0.5, 41.45], [-4.77, 2.04, 40.56], [-3.32, 0.5, 39.73], [-4.77, 0.5, 38.79], [-6.22, 2.04, 38.13], [-4.77, 3.58, 36.48], [-6.22, 2.04, 35.83], [-4.77, 2.04, 34.89], [-3.32, 0.49, 34.03], [-4.77, 2.04, 33.16], [-6.22, 2.04, 32.3], [-4.76, 0.54, 31.55], [-3.31, 5.12, 42.93], [-4.77, 3.58, 42.43], [-3.31, 3.58, 41.45], [-4.77, 5.12, 40.56], [-3.32, 3.58, 39.73], [-4.77, 3.58, 38.79], [-6.22, 5.12, 38.13], [-4.77, 0.5, 36.48], [-6.22, 5.12, 35.83], [-4.77, 5.12, 34.88], [-3.32, 3.59, 34.02], [-4.77, 5.12, 33.12], [-6.22, 5.12, 32.2], [-4.76, 3.54, 31.55]], "largest_force_eV_per_A": 0.013}, "notes_on_the_results": {"warnings": ["The joined cell has rearranged, moving an atom of Al in AlSb by 1.5 Å, and another search could end elsewhere.", "The crystals have begun to react or mix, and the values include that. These atoms have lost at least half of their shortest bonds to their own crystal, and are bonded to the other: 1 Al of AlSb (from Sb to B) and 1 Sb of AlSb (from Al to B)."]}, "run_times": ["structure search with the learned potential PET-MAD and D3 (128 atoms): 243 s on 16 vCPUs (AMD EPYC).", "r²SCAN+rVV10 potentials and edges of a bulk crystal in our DFT code (2 atoms): 8 s on 16 vCPUs (AMD EPYC).", "HSE06 band edges of a bulk crystal in our DFT code (2 atoms): 15 s on 16 vCPUs (AMD EPYC).", "r²SCAN+rVV10 relaxation of a slab in our DFT code, 3 runs (44 to 128 atoms): 24 to 320 s each on 16 vCPUs (AMD EPYC).", "r²SCAN+rVV10 single point of a slab in our DFT code, 3 runs (44 to 128 atoms): 48 to 471 s each on 16 vCPUs (AMD EPYC)."]}